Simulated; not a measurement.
{"reaction": "WCl6 + H2O2 → W(OOH)Cl5 + HCl", "what": "Protolysis in the gas: the OOH of H2O2 takes the place of Cl on W, and that leaves with its H.", "about": "One reaction of two uncharged molecules in the gas. The first is a precursor for atomic layer or chemical vapour deposition, a fragment of one or the product of its earlier exchanges, and the other a co-reactant, etchant, by-product or radical that it may meet. Such reactions run where doses overlap, and are only analogues of those on a surface. The reaction was listed by rule, so the same pair may react faster in another way, and its molecules may never have been made. Each is taken as a monomer, though some, such as BH3 and many of Al's, dimerise. Formulas show which atoms are joined, and no multiple bonds.", "method": {"program": "PySCF 2.15.1, in Gaussian basis sets with density fitting. Elements beyond Kr have scalar-relativistic core potentials, and lighter ones no relativity.", "search": "The learned potential OrbMol-v2 searched each molecule's shapes, conformers and spins. It sought the path from random guesses with the bonds half made, and by drawing the free molecules together, and followed each saddle down on both sides. Isomers of one complex are taken to interconvert freely.", "structures": "The lowest few forms of each molecule and the lowest path's saddles were relaxed in ωB97X-D3(BJ), in def2-TZVP with def2-SVP on C and H. So were that path's intermediates, and the reactants' complex and the deepest one where the potential binds them by over 34 kJ/mol, in one whole spin. That functional also gave the harmonic vibrations (by finite differences), the dipoles, the Mayer bond orders and the Hirshfeld charges, whose free atoms are spherical, spin-restricted Hartree–Fock ones. A structure that is marked as repeated is ωB97X-V's instead, as are its vibrations.", "energies": "Single points on those structures in def2-TZVPD, with no counterpoise correction. ωB97M-V is the main method, and each molecule has the spin that is lowest in it. Open shells are unrestricted, and so is a singlet saddle, pair's complex or molecule with a partly filled d shell, where ωB97X-D3(BJ) finds that lower. Those states were tested for stability only in that functional, from which the others start. The d⁰ molecules of Cr, Ru and Os were tested too, unless a doubt says otherwise, but are taken as open shells only where all four functionals prefer that by 8 kJ/mol or more, since exact exchange favours it. Other singlet molecules are restricted and untested. r²SCAN has no exact exchange, and usually puts barriers too low. Spin–orbit coupling is left out, but for the levels of free O, OH and halogen atoms, which are from separate first-order PBE0 runs in our DFT code.", "CCSD(T)": "On restricted Hartree–Fock orbitals with a frozen core, in def2-TZVPP, plus MP2's change on going to def2-QZVPP. It isn't extrapolated to a complete basis. Transition metals' outer s and p shells, and the d shells of Ga to Br and In to I, are correlated in these valence bases with no counterpoise correction, which overbinds their saddles and complexes (by up to 26 kJ/mol, or 39%, in a few tests in MP2).", "thermal_terms": "Ideal gases at 1 bar, of rigid rotors with unscaled harmonic vibrations, each in one conformer. The entropy of modes under about 100 cm⁻¹ is damped by Grimme's formula. All the methods share these terms.", "rates": "Transition-state theory from the free reactants over each saddle, with Eckart's tunnelling. That is in series with their meeting, as hard spheres 5 Å across, and with the products' parting, by detailed balance with such a meeting (or for a single product, with its falling apart at kT/h). They're forward rates, in the limit of high pressure, with any complex in a steady state. An error of 10 kJ/mol changes one eightfold at 300 °C. The shared entropies' error can be tenfold too, and isn't in the spread."}, "known_errors": ["Against measurements on small molecules, ωB97M-V missed three of our five marks. Its reaction enthalpies are off by 7 kJ/mol on average (8%) in 27 cases with no transition metal, which passed, and by 20 (24%) in 14 with one, which missed. Its 16 rates of abstraction are off threefold on average, which passed. Its 12 other rates are off twentyfold, and their changes between like cases by 106%, which missed. The worst are its only two of transition metals: Ti(NMe2)4 with NH3 is ten million times too slow, for no known reason, and Fe(CO)4 with H2, which changes spin, 20,000 times too fast. Its 20 activation energies are off by 7 kJ/mol (42%), which missed. In that order CCSD(T), which lacks that Ti case, is off by 6%, 16%, elevenfold, eightfold and 21%. Four more cases have no calculated rate. Nearly all the rates are of silanes and germanes, and none is of Mo, W, Ru, Rh or Ir, nor of an exchange between centres, a silylation, an addition to an oxo or a transfer of O.", "In 47 random cases with a rate, most of them small, a separate search from other random starts gave one over ten times higher in 1 (2%), by 300,000 times, and over ten times lower in 2.", "DFT refines only the potential's lowest saddle for a stage, unless that fails. "], "molecules": {"WCl6": {"spin": "singlet", "reacting_bonds": ["W–Cl 2.27 Å, order 1.17"], "charges_e": ["W +0.57"], "dipole_D": 0.01, "symmetry_number": 24}, "H2O2": {"spin": "singlet", "reacting_bonds": ["H–O 0.97 Å, order 0.98"], "dipole_D": 1.85, "symmetry_number": 2}, "W(OOH)Cl5": {"search": "This form is from a further search, which started from a like molecule's form. It's 4 kJ/mol under the first search's in ωB97M-V, from which the path was sought.", "spin": "singlet", "reacting_bonds": ["W–O 1.94 Å, order 0.96; summed over that group's 2 donor atoms, 1.38"], "charges_e": ["W +0.57"], "dipole_D": 2.29, "symmetry_number": 1}, "HCl": {"spin": "singlet", "reacting_bonds": ["H–Cl 1.28 Å, order 0.99"], "dipole_D": 1.26, "symmetry_number": 1}}, "reaction_enthalpy_at_298_K_kJ_mol": {"ωB97M-V": -32.2, "PW6B95-D3(BJ)": -16.7, "PBE0-D3(BJ)": -12.7, "r²SCAN-D4": -26.4, "CCSD(T)": -33.8, "range": "21.1 kJ/mol, 87% of their mean size", "signs": "agree"}, "of_which_zero_point_kJ_mol": -5.8, "reaction_entropy_at_298_K_J_mol_K": -10.3, "ωB97M-V_reaction_free_energy_at_1_bar_kJ_mol": {"100 °C": -28.7, "200 °C": -28.2, "300 °C": -28.0, "400 °C": -28.0}, "paths": [{"whole_spin": "singlet", "tries": 280, "path": "The lowest found. A lower one may exist.", "stages": [{"repeated": "So it was repeated in ωB97X-V, which gave any structure and vibrations here. ", "saddle_between": "the reactants' complex and the products' complex, by descents in DFT", "imaginary_mode_cm-1": "690i", "enthalpy_over_the_free_reactants_at_298_K_kJ_mol": {"ωB97M-V": 73.7, "PW6B95-D3(BJ)": 79.9, "PBE0-D3(BJ)": 77.5, "r²SCAN-D4": 63.3, "CCSD(T)": 77.8, "range": "16.6 kJ/mol, 22% of their mean size", "signs": "agree"}, "of_which_zero_point_kJ_mol": -8.3, "entropy_at_298_K_J_mol_K": -151.3, "parting": ["W–Cl 2.99 Å, order 0.45", "H–O 1.28 Å, order 0.33"], "forming": ["W–O 2.12 Å, order 0.63; summed over that group's 2 donor atoms, 0.70", "H–Cl 1.46 Å, order 0.62"], "charge_on_the_first_reactants_atoms_e": -0.01, "structure_Å": "W 0.00 0.00 0.00; Cl 1.76 0.39 -1.52; Cl -2.75 1.15 0.24; Cl 0.41 1.84 1.20; Cl -1.14 -1.35 -1.39; Cl -0.99 -1.01 1.80; Cl 1.69 -1.38 0.72; O -0.12 2.65 -1.58; H 0.63 2.43 -2.17; O -0.73 1.39 -1.43; H -1.85 1.55 -0.84"}]}], "rates": {"°C": [100, 200, 300, 400], "log10_rate_constant_cm3_per_molecule_and_s": {"ωB97M-V": [-24.5, -22.2, -20.6, -19.4], "PW6B95-D3(BJ)": [-25.4, -22.8, -21.1, -19.9], "PBE0-D3(BJ)": [-25.0, -22.6, -20.9, -19.7], "r²SCAN-D4": [-23.0, -21.0, -19.6, -18.6], "CCSD(T)": [-25.1, -22.6, -20.9, -19.7], "range": [2.4, 1.8, 1.5, 1.3]}, "ωB97M-V_log10_chance_per_collision": [-15.1, -12.8, -11.3, -10.2], "ωB97M-V_limited_at_300_°C_by": "a saddle", "ωB97M-V_tunnelling_factor_at_the_highest_saddle": [1.4, 1.2, 1.1, 1.1]}, "run_times": ["search over shapes, conformers and spins, with the learned potential OrbMol-v2, 4 runs (2 to 9 atoms): 10 to 36 s each on 4 vCPUs (AMD EPYC, Intel Xeon).", "ωB97X-D3(BJ) relaxations and vibrations, and single points in four functionals, in PySCF, 3 runs (7 to 9 atoms): 543 to 1,514 s each on 8 vCPUs (AMD EPYC, Intel Xeon).", "ωB97X-D3(BJ) relaxations and vibrations, and single points in four functionals, in PySCF, 2 runs (2 to 4 atoms): 8 to 23 s each on 4 vCPUs (AMD EPYC).", "search for a reaction's path, with the learned potential OrbMol-v2, 2 runs (11 atoms): 495 to 667 s each on 16 vCPUs (AMD EPYC).", "ωB97X-D3(BJ) saddle search and vibrations, and single points in four functionals, in PySCF (11 atoms): 4,467 s on 16 vCPUs (AMD EPYC).", "ωB97X-V saddle search and vibrations, and single points in four functionals, in PySCF (11 atoms): 3,899 s on 32 vCPUs (AMD EPYC).", "CCSD(T) in a triple-zeta basis, and MP2 in that and a quadruple-zeta one, in PySCF (11 atoms): 5,942 s on 32 vCPUs (AMD EPYC).", "CCSD(T) in a triple-zeta basis, and MP2 in that and a quadruple-zeta one, in PySCF, 2 runs (7 to 9 atoms): 1,409 to 3,403 s each on 16 vCPUs (AMD EPYC).", "CCSD(T) in a triple-zeta basis, and MP2 in that and a quadruple-zeta one, in PySCF, 2 runs (2 to 4 atoms): 4 to 10 s each on 4 vCPUs (AMD EPYC)."]}